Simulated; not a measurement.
{"subject": "Segregation of Ta to the Σ5 (210)[001] symmetric tilt boundary of Rh (fcc)", "series": ["Guests at the Σ5 (210)[001] symmetric tilt boundary of Rh (fcc), in which the guest changes", "Ta at the grain boundaries of Rh (fcc), in which the boundary changes", "Ta at the Σ5 (210)[001] symmetric tilt boundary of fcc metals, in which the host changes"], "method": "Plane-wave PAW r²SCAN, at a cutoff of 450 eV, with no spin–orbit coupling, zero-point energy or entropy. The periodic cell has 150 sites and one guest for every 0.81 nm² of the boundary, 8.5 Å from its images. Its size is fixed, and its second boundary, whose atoms are held, is 13.1 Å away. The learned potential PET-MAD proposed forms at the boundary from 24 starts. r²SCAN relaxed 6 of those forms, mostly the likeliest to be lowest. The perfect crystal, in a cell of 108 sites, was searched likewise. The starts had the guest both on sites and in holes, and an atom that it replaces goes to the perfect crystal. A guest beside a vacancy wasn't tried, and a large one may lie lower there. Relaxations ran to 0.015 eV/Å, looser than the program's default, on 5 k-points with a Gaussian smearing of 0.25 eV. Each energy is a single point on 25 k-points, at a smearing of 0.15 eV, with a search for lower electronic states, extrapolated to no smearing. In those the program solves a few k-points and interpolates to the rest, which isn't its default, and the search's trials take a coarser mesh. The other cells' meshes are about as dense. The other methods are such single points on r²SCAN's lowest structures, scaled to their own volume of Rh: PBEsol (360 eV, lengths × 0.9943) and RPBE (360 eV, lengths × 1.0142). Neighbours are an element's atoms up to 1.25 times as far as its nearest. A segregation energy is a form's energy less that of the guest's lowest form in the perfect crystal, so a negative one means that the boundary binds it. Whether the guest would dissolve or precipitate isn't tested.", "known_errors": "In our tests on 14 cases in metals, twice the area moved the lowest segregation energy by 0.04 eV on average (6% of the mean size, and at most 0.20 eV), and the change in the work of separation by 0.05 eV on average (5% of the mean size, and at most 0.39 eV). Harder searches on other potentials found a form over 0.05 eV lower, in the bulk or at the boundary, in none of 40 random cases, and on the faces in 1 of 40.", "lab_check": "This sort missed its lab check, of segregation energies in metals. Differences between guests' enthalpies in one metal were off by 0.43 eV, or 139% of their measured size. The median of three of our higher-energy boundaries stood for a polycrystal. Ours is the lowest site's energy at 0 K, while a measurement is made hot, and averages over many sites.", "clean_boundary": {"method": "r²SCAN", "crystal": "fcc", "sigma": 5, "disorientation_deg": 36.87, "energy_J_m2": 1.457, "excess_volume_A": 0.38, "work_of_separation_J_m2": 4.15, "roomiest_hole_radius_A": 2.2, "roomiest_hole_radius_in_the_bulk_A": 1.9, "repeat_in_coincidence_cells": 1, "found_by": "A search of 1,798 trials on interatomic potentials, ranked by the learned PET-MAD, varied the grains' slide, the boundary's number of atoms and its repeat, at the crystal's composition. r²SCAN relaxed the lowest candidates, and this is the lowest of those that ended soundly, or the simplest that ties with it."}, "in_the_perfect_crystal": [{"form": "in place of Rh", "r²SCAN": {"site_without_the_guest": {"neighbours": "12 Rh at a mean 2.69 Å", "Voronoi_volume_A3": 13.7}, "guest_to_neighbours_A": {"Rh": [2.69, 2.69, 2.69, 2.69, 2.69, 2.69, 2.69, 2.69, 2.69, 2.69, 2.69, 2.69]}, "guest_Voronoi_volume_A3": 13.7, "largest_move_of_the_host_A": 0.03, "guest_Bader_charge_e": 1.62}}], "at_the_boundary": [{"form": "in place of Rh, 2.8 Å from the plane", "such_places_per_nm2": 6.19, "r²SCAN": {"site_without_the_guest": {"neighbours": "12 Rh at a mean 2.69 Å", "Voronoi_volume_A3": 13.8}, "guest_to_neighbours_A": {"Rh": [2.6, 2.6, 2.67, 2.68, 2.69, 2.71, 2.73, 2.73, 2.74, 2.74, 2.77, 2.83]}, "guest_Voronoi_volume_A3": 14.0, "largest_move_of_the_host_A": 0.06, "guest_Bader_charge_e": 1.62, "segregation_energy_eV": -0.1}}, {"form": "in place of Rh, 2.7 Å from the plane (the tightest site)", "such_places_per_nm2": 6.19, "r²SCAN": {"site_without_the_guest": {"neighbours": "12 Rh at a mean 2.69 Å", "Voronoi_volume_A3": 13.7}, "guest_to_neighbours_A": {"Rh": [2.59, 2.6, 2.67, 2.67, 2.69, 2.72, 2.72, 2.73, 2.74, 2.74, 2.76, 2.81]}, "guest_Voronoi_volume_A3": 13.9, "largest_move_of_the_host_A": 0.08, "guest_Bader_charge_e": 1.62, "segregation_energy_eV": -0.1}}, {"form": "in place of Rh, 1.8 Å from the plane", "such_places_per_nm2": 6.19, "r²SCAN": {"site_without_the_guest": {"neighbours": "11 Rh at a mean 2.71 Å", "Voronoi_volume_A3": 15.0}, "guest_to_neighbours_A": {"Rh": [2.62, 2.65, 2.65, 2.68, 2.68, 2.73, 2.73, 2.76, 2.83, 2.83, 2.83]}, "guest_Voronoi_volume_A3": 15.2, "largest_move_of_the_host_A": 0.09, "guest_Bader_charge_e": 1.62, "segregation_energy_eV": -0.04}}, {"form": "in place of Rh, 1.9 Å from the plane", "such_places_per_nm2": 6.19, "r²SCAN": {"site_without_the_guest": {"neighbours": "11 Rh at a mean 2.70 Å", "Voronoi_volume_A3": 15.0}, "guest_to_neighbours_A": {"Rh": [2.63, 2.64, 2.64, 2.68, 2.68, 2.73, 2.73, 2.75, 2.82, 2.82, 2.82]}, "guest_Voronoi_volume_A3": 15.2, "largest_move_of_the_host_A": 0.09, "guest_Bader_charge_e": 1.62, "segregation_energy_eV": -0.04}}, {"form": "in place of Rh, 3.6 Å from the plane", "such_places_per_nm2": 6.19, "r²SCAN": {"site_without_the_guest": {"neighbours": "12 Rh at a mean 2.68 Å", "Voronoi_volume_A3": 13.7}, "guest_to_neighbours_A": {"Rh": [2.61, 2.66, 2.66, 2.67, 2.68, 2.69, 2.69, 2.71, 2.71, 2.71, 2.73, 2.73]}, "guest_Voronoi_volume_A3": 13.7, "largest_move_of_the_host_A": 0.06, "guest_Bader_charge_e": 1.62, "segregation_energy_eV": 0.08}}, {"form": "in place of Rh, on the plane (the roomiest site)", "such_places_per_nm2": 6.19, "r²SCAN": {"site_without_the_guest": {"neighbours": "12 Rh at a mean 2.81 Å", "Voronoi_volume_A3": 16.2}, "guest_to_neighbours_A": {"Rh": [2.73, 2.73, 2.73, 2.73, 2.8, 2.82, 2.82, 2.83, 2.84, 2.85, 2.85, 2.85]}, "guest_Voronoi_volume_A3": 16.0, "largest_move_of_the_host_A": 0.04, "guest_Bader_charge_e": 1.58, "segregation_energy_eV": 0.15}}], "lowest_form": {"segregation_energy_eV": {"r²SCAN": -0.1, "PBEsol": -0.12, "RPBE": -0.09}, "agreement": "The methods agree on the sign. In r²SCAN, PBEsol and RPBE the boundary binds the guest. They span 0.03 eV, or 25% of the largest."}, "cohesion": {"method": "The cell is parted at the weakest cut that was found for the clean boundary (others may be as weak) by 13 Å of vacuum, with a dipole correction, and relaxed. The change in the work of separation is the guest's energy on the faces less that in its lowest form at the boundary (Rice and Wang's measure), so a positive one strengthens it and a negative one embrittles it. This is ideal brittle parting, with no plasticity, and it matters only as far as the guest gathers there. r²SCAN relaxed 3 of the potential's forms on the faces.", "lab_check": "This sort passed its lab check, of the sign of a guest's effect on cohesion in metals. Most of those measurements are loose, and the size of the change is unchecked.", "doubts": ["Some of these results are doubtful; see the notes after them."], "with_the_guest_in_its_lowest_form_on_or_just_under_either_face": {"form": "in place of Rh, 2.3 Å beneath the outermost plane of a face", "r²SCAN": {"site_without_the_guest": {"neighbours": "12 Rh at a mean 2.67 Å", "Voronoi_volume_A3": 13.5}, "guest_to_neighbours_A": {"Rh": [2.53, 2.64, 2.65, 2.66, 2.7, 2.7, 2.7, 2.7, 2.71, 2.74, 2.74, 2.78]}, "guest_Voronoi_volume_A3": 13.7, "largest_move_of_the_host_A": 0.06, "guest_Bader_charge_e": 1.66, "change_in_work_function_eV": -0.01, "segregation_energy_eV": -0.31}, "change_in_work_of_separation_eV_per_guest": {"r²SCAN": -0.21, "PBEsol": -0.19, "RPBE": -0.19}, "at_this_coverage": {"r²SCAN": {"J_m2": -0.04, "percent_of_the_clean_work": -1.0}}, "agreement": "The methods agree on the sign. In r²SCAN, PBEsol and RPBE it lowers the work of separation of the boundary. They span 0.02 eV, or 10% of the largest."}, "with_the_guest_left_where_that_cut_finds_it": "That cut misses the guest, which stays 1.4 Å under a face.", "notes_on_the_results": {"doubts": ["In r²SCAN, on the faces, the cell without the guest is magnetic, which may be an artefact."]}}, "structure": {"about": "The lowest form at the boundary, relaxed in r²SCAN, in Å, from the guest outwards. The boundary is normal to z.", "cell": [[9.502, -4.249, 0.0], [0.0, 8.498, 0.0], [0.0, 0.0, 26.248]], "atoms": "Ta 0.00 0.00 0.00; Rh -1.95 0.86 1.49; Rh 1.95 0.86 1.49; Rh 1.91 -1.68 0.82; Rh -1.92 -1.68 0.82; Rh 0.00 -2.51 -0.97; Rh 0.00 2.58 0.83; Rh -1.90 -0.83 -1.78; Rh 1.89 -0.83 -1.78; Rh 1.89 1.73 -0.97; Rh -1.89 1.73 -0.97; Rh 0.00 0.86 -2.63; Rh 0.00 -0.88 2.68; Rh 0.00 -3.35 1.48; Rh 3.78 0.01 -0.10; Rh -3.79 0.01 -0.10; Rh 0.00 3.39 -1.78; Rh 0.00 -1.68 -3.52; Rh 1.89 0.77 3.86; Rh -1.90 0.77 3.86; Rh 1.90 -4.24 -0.08; Rh 3.80 -2.51 -0.98; Rh -3.81 2.56 0.79; Rh -3.80 -2.51 -0.98; Rh -1.90 4.26 -0.08; Rh -1.90 -3.38 -2.64; Rh 1.90 -3.38 -2.64; Rh -1.91 3.38 2.65; Rh 1.91 3.38 2.65; Rh -3.79 0.87 -2.65; Rh 3.79 0.87 -2.65; Rh 1.90 0.01 -4.31; Rh -1.90 0.01 -4.31; Rh -3.81 -0.89 2.65; Rh 3.81 -0.88 2.66; Rh 1.90 2.57 -3.52; Rh -1.90 2.56 -3.52; Rh 0.00 2.50 4.48; Rh -1.90 -1.75 4.47; Rh 1.90 -1.75 4.47; Rh 0.00 -3.49 3.84; Rh 3.84 -3.44 1.46; Rh 0.00 -0.05 5.39; Rh -3.82 3.44 -1.78; Rh 3.81 -1.69 -3.54; Rh -3.82 -1.69 -3.54; Rh 0.00 1.71 -5.22; Rh 0.00 -4.24 -4.31; Rh 1.90 -2.54 -5.19; Rh -1.90 -2.54 -5.19; Rh 0.00 -0.84 -6.06; Rh 3.80 2.50 4.48; Rh -3.80 2.50 4.48; Rh 3.80 -3.46 3.84; Rh -3.84 5.06 1.46; Rh 3.82 -5.06 -1.78; Rh 3.80 -0.05 5.39; Rh -3.80 -0.05 5.39; Rh 3.80 1.70 -5.19; Rh -3.80 1.70 -5.19; Rh 1.90 1.68 6.28; Rh -1.90 1.68 6.28; Rh 0.00 -2.57 6.27; Rh -1.90 4.20 5.38; Rh 3.81 -5.94 0.79; Rh 1.90 -4.30 5.38; Rh 3.80 -4.24 -4.32; Rh -3.80 4.26 -4.32; Rh 1.90 0.84 -6.86; Rh -1.91 0.84 -6.86; Rh 3.80 -0.84 -6.07; Rh -3.80 -0.84 -6.07; Rh -1.90 3.41 -6.06; Rh 1.90 -0.89 7.07; Rh -1.90 -0.89 7.07; Rh -3.80 5.03 3.84; Rh 0.00 -3.40 -6.86; Rh 3.80 -2.57 6.27; Rh 0.00 3.36 7.07; Rh 0.00 0.81 7.94; Rh 1.90 -5.09 -6.06; Rh 1.90 -1.68 -7.75; Rh -1.90 -1.68 -7.75; Rh 0.00 2.57 -7.75; Rh 3.80 -3.41 -6.86; Rh 0.00 0.01 -8.65; Rh -3.80 3.36 7.07; Rh 3.80 0.81 7.94; Rh -3.80 0.81 7.94; Rh 1.90 -3.44 7.94; Rh 0.00 -1.74 8.82; Rh -3.80 2.57 -7.75; Rh -3.80 5.09 -6.86; Rh 1.90 2.51 8.82; Rh -1.90 2.51 8.82; Rh -3.80 5.92 6.27; Rh 3.80 0.01 -8.65; Rh -3.80 0.01 -8.65; Rh 3.80 -5.14 7.07; Rh -1.90 5.06 7.94; Rh 0.00 -2.50 -9.29; Rh 1.90 1.75 -9.29; Rh -1.90 1.75 -9.29; Rh 3.80 -1.74 8.82; Rh -3.80 -1.74 8.82; Rh 1.90 -0.05 9.60; Rh -1.90 -0.05 9.60; Rh 1.90 -4.24 -8.65; Rh -1.90 4.26 -8.65; Rh 3.80 -2.50 -9.29; Rh -3.80 -2.50 -9.29; Rh 3.80 -5.93 -7.75; Rh 0.00 4.20 9.60; Rh 0.00 1.65 10.49; Rh 1.90 -0.85 -10.47; Rh -1.90 -0.85 -10.47; Rh 1.90 -2.60 10.48; Rh -1.90 -2.60 10.48; Rh 0.00 3.40 -10.47; Rh -3.80 4.20 9.60; Rh 3.80 -4.30 9.60; Rh 3.80 1.65 10.49; Rh -3.80 1.65 10.49; Rh 0.00 -0.90 11.35; Rh -3.80 3.40 -10.47; Rh 1.90 1.68 -11.66; Rh -1.90 1.68 -11.66; Rh 0.00 -2.57 -11.66; Rh 1.90 3.35 11.35; Rh -1.90 3.35 11.35; Rh 3.80 -0.90 11.35; Rh -3.80 -0.90 11.35; Rh 3.80 -5.10 -10.47; Rh 0.00 -0.04 -12.31; Rh 1.90 0.78 12.15; Rh -1.90 0.78 12.15; Rh 3.80 -2.57 -11.66; Rh 0.00 -3.47 12.15; Rh 3.80 -0.04 -12.31; Rh -3.80 -0.04 -12.31; Rh -1.90 4.21 -12.31; Rh 1.90 -4.29 -12.31; Rh 3.80 -3.47 12.15; Rh 0.00 2.51 13.04; Rh -1.90 -1.74 13.04; Rh 1.90 -1.74 13.04; Rh -3.80 5.93 -11.66; Rh -3.80 5.03 12.15; Rh 3.80 2.51 13.04; Rh -3.80 2.51 13.04"}, "run_times": ["relaxations with the learned potential PET-MAD, which propose the guest's sites, 3 runs (108 to 150 atoms): 130 to 238 s each on 16 vCPUs (AMD EPYC).", "r²SCAN relaxation, 4 runs (108 to 109 atoms): 100 to 541 s each on 8 vCPUs (AMD EPYC).", "r²SCAN single point, with a search for lower electronic states, in the DFT code, 2 runs (108 to 150 atoms): 33 to 62 s each on one H200.", "r²SCAN single point, with a search for lower electronic states, in the DFT code, 4 runs (108 to 150 atoms): 37 to 293 s each on one H100.", "PBEsol stresses of the perfect crystal, for its lattice, in the DFT code (1 atoms): 6 s on 16 vCPUs (AMD EPYC).", "PBEsol single point, with a search for lower electronic states, in the DFT code, 2 runs (108 atoms): 144 to 240 s each on 8 vCPUs (AMD EPYC).", "RPBE stresses of the perfect crystal, for its lattice, in the DFT code (1 atoms): 5 s on 16 vCPUs (AMD EPYC).", "RPBE single point, with a search for lower electronic states, in the DFT code, 2 runs (108 atoms): 247 to 378 s each on 8 vCPUs (AMD EPYC).", "r²SCAN relaxation, 11 runs (150 atoms): 11 to 56 s each on one H200.", "r²SCAN relaxation, 2 runs (150 atoms): 11 to 15 s each on one H100.", "r²SCAN single point, with a search for lower electronic states, in the DFT code, 6 runs (150 atoms): 1,437 to 1,855 s each on 16 vCPUs (AMD EPYC).", "PBEsol single point, with a search for lower electronic states, in the DFT code (150 atoms): 28 s on one H100.", "PBEsol single point, with a search for lower electronic states, in the DFT code (150 atoms): 1,067 s on 16 vCPUs (Intel Xeon).", "RPBE single point, with a search for lower electronic states, in the DFT code, 3 runs (150 atoms): 27 to 50 s each on one H200.", "RPBE single point, with a search for lower electronic states, in the DFT code (150 atoms): 758 s on 16 vCPUs (AMD EPYC).", "PBEsol single point, with a search for lower electronic states, in the DFT code, 3 runs (150 atoms): 37 to 42 s each on one H200.", "RPBE single point, with a search for lower electronic states, in the DFT code (150 atoms): 49 s on one H100."]}